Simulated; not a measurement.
{"material": "P-3m1 ZrSe₂(0001) on Pm-3m CsHgF₃(100)", "family": "junctions of semiconductors and insulators", "design": {"substrate": "CsHgF3", "film": "ZrSe2", "fit": 1}, "method": "One abrupt interface between two stoichiometric slabs in vacuum, at 0 K, with the film strained to the substrate. Each crystal was relaxed beforehand in r²SCAN+rVV10 in VASP. The learned potential PET-MAD ranked its faces and endings, and with D3 chose the arrangement, and but for a ferromagnet set the film's thinning and inner displacements and each slab's far face, which DFT holds as they are. r²SCAN+rVV10 in our DFT code (PAW, 480 eV, dipole correction) relaxed up to 6 Å on each side of the interface, and the same atoms of each slab alone, for up to three pairs of endings. The values are those of the pair with the highest work of separation less what its two cuts cost in the potential. Band edges are those of the unstrained bulk crystals in HSE06, plus any spin–orbit shift from r²SCAN in VASP, lined up by the atoms' potentials in each slab's middle, and followed to the interface along any field there.", "check_against_measurements": {"summary": "The valence offsets were compared with published measurements on 103 pairs, whatever face was measured, and the conduction offsets on 40, many of them derived from measured gaps. They were 0.91 and 0.93 eV off (root mean square). Half of the valence offsets were within 0.38 eV, but 19 missed by over 1 eV, and the worst by 3.9 eV. Sorted afterwards, those with a face that is said to be made neutral by a partly filled plane, or with a warning of a field, did no better than predicting no change, and those with a gap of over 6 eV were about 1.2 eV off. The work and the dipole are unchecked. About a fifth of the library was added after this comparison: most of its magnets, ordered alloys and semimetals, every crystal of over 24 atoms, and those with Pr, Nd or a noble gas.", "properties": {"valence offset": {"bar": "missed, with a mean error in a change of 0.92 eV, against a bar of 0.35 and 1.76 for predicting no change", "least_change_taken_as_resolved": "0.95 eV"}, "conduction offset": {"bar": "missed, with a mean error in a change of 0.70 eV, against a bar of 0.35 and 1.42 for predicting no change", "least_change_taken_as_resolved": "0.95 eV"}}}, "known_limit": "Where a line on other endings gives only their values, their warnings weren't printed. Such an ending may have a field, charge in its bands, next to no gap or rearranged atoms, as about half of those in a test of junctions did.", "warnings": ["Nothing tests whether the two crystals would react, or whether this interface could be grown. Other faces, endings or oxygen contents can give very different values."], "substrate": {"formula": "CsHgF3", "space_group": "Pm-3m", "lattice_lengths_A": [4.573, 4.573, 4.573], "face": "(100)", "cells_in_the_ending": 1, "outer_planes_before_relaxing": "HgF₂, CsF at 2.3 Å", "hse06_gap_eV": 2.33, "spin_orbit_coupling_included": true, "bare_ionisation_energy_eV": 6.91, "bare_electron_affinity_eV": 4.57}, "film": {"formula": "ZrSe2", "space_group": "P-3m1", "lattice_lengths_A": [3.796, 3.796, 6.192], "face": "(0001)", "cells_in_the_ending": 1, "outer_planes_before_relaxing": "Se, Zr at 1.6 Å", "hse06_gap_eV": 0.85, "spin_orbit_coupling_included": true, "bare_ionisation_energy_eV": 5.97, "bare_electron_affinity_eV": 5.12}, "fit": "5 cells of ZrSe₂(0001) on 3 of CsHgF₃(100), with [1-100] along [011], in 62.7 Å² and 135 atoms; the film is strained by +2.2% and −1.7% in the plane and +0.2% along its normal", "values": {"valence_offset_eV": 0.27, "conduction_offset_eV": -1.22, "work_of_separation_J_per_m2": 0.45, "shortest_distance_across_A": 2.73, "interface_dipole_eV": -0.67, "alignment": "straddling (type I), with the lower conduction edge in ZrSe₂ and the higher valence edge in ZrSe₂"}, "standard_errors": {}, "definitions": {"valence_offset_eV": "The film's valence edge less the substrate's.", "conduction_offset_eV": "The film's conduction edge less the substrate's.", "work_of_separation_J_per_m2": "The energy to part the interface into two relaxed slabs, with the film still strained.", "shortest_distance_across_A": "The shortest distance between an atom of the substrate and one of the film.", "interface_dipole_eV": "How far joining raises the film's levels against the substrate's, from where a common vacuum level puts them."}, "search": ["the learned potential PET-MAD, with D3's dispersion, relaxed 32 placings of 2 pairs of endings, and has a work of separation of 0.41 J/m² for this one", "CsHgF₃ ends, before relaxing and in one cell of its face, in HgF₂, CsF at 2.3 Å", "ZrSe₂ ends, before relaxing and in one cell of its face, in Se, Zr at 1.6 Å"], "other_endings": ["in the same DFT with CsHgF₃ ending in CsF, HgF₂ at 2.3 Å, which ranks 0.23 J/m² behind: valence offset +0.39 eV, conduction offset −1.10 eV, dipole +0.38 eV and work of separation 0.23 J/m²"], "bonding": "shortest distance across 2.73 Å (Se–Hg, the film's atom first); contacts within 1.17 times their covalent radii and 0.7 Å of both atoms' shortest: Se–Hg 1.6 per nm² at 2.73 Å", "structure": {"cell_A": [[4.573, 4.573, 0.0], [-9.145, 4.573, 0.0], [0.0, 0.0, 60.48]], "symbols": "Cs F Hg F F Cs F Hg F F Cs F Hg F F Cs F Hg F F Cs F Hg F F Cs F Hg F F Cs F Hg F F Cs F Hg F F Cs F Hg F F Cs F Hg F F Cs F Hg F F Cs F Hg F F Cs F Hg F F Cs F Hg F F Cs F Hg F F Se Zr Se Se Zr Se Se Zr Se Se Zr Se Se Zr Se Se Zr Se Se Zr Se Se Zr Se Se Zr Se Se Zr Se Se Zr Se Se Zr Se Se Zr Se Se Zr Se Se Zr Se Se Zr Se Se Zr Se Se Zr Se Se Zr Se Se Zr Se", "substrate_atoms": 75, "positions_from_the_learned_potential_A": [[-4.58, 4.57, 8.06], [-2.29, 6.86, 7.85], [-2.29, 6.86, 10.09], [-4.58, 6.85, 10.14], [-2.29, 4.57, 10.14], [-4.58, 4.57, 12.43], [-2.29, 6.86, 12.38], [-2.29, 6.86, 14.67], [-4.57, 6.86, 14.67], [-2.29, 4.57, 14.67], [-4.57, 4.57, 16.95], [-2.29, 6.86, 16.95], [-2.29, 6.86, 19.24], [-4.57, 6.86, 19.24], [-2.29, 4.57, 19.24], [-4.57, 4.57, 21.53], [-2.29, 6.86, 21.53], [-2.29, 6.86, 23.81], [-4.57, 6.86, 23.81], [-2.29, 4.57, 23.81], [-4.58, 4.59, 26.14], [-2.28, 6.9, 26.07], [-2.27, 6.85, 28.4], [-4.43, 6.89, 28.35], [-2.34, 4.51, 28.21], [4.57, 4.57, 8.06], [2.28, 2.29, 7.85], [2.28, 2.29, 10.09], [-0.0, 2.27, 10.14], [-6.87, 4.57, 10.14], [4.57, 4.57, 12.43], [-6.86, 6.86, 12.38], [2.29, 2.29, 14.67], [0.0, 2.29, 14.67], [-6.86, 4.57, 14.67], [0.0, 0.0, 16.95], [2.29, 2.29, 16.95], [2.29, 2.29, 19.24], [0.0, 2.29, 19.24], [-6.86, 4.57, 19.24], [0.0, 0.0, 21.53], [2.29, 2.29, 21.53], [2.29, 2.29, 23.81], [0.0, 2.29, 23.81], [-6.86, 4.57, 23.81], [-9.11, 4.57, 26.14], [-6.81, 6.86, 26.07], [2.29, 2.3, 28.4], [-0.04, 2.23, 28.2], [-6.81, 4.71, 28.35], [-0.01, 4.57, 8.06], [-2.29, 2.29, 7.85], [-2.29, 2.29, 10.09], [-0.0, 6.85, 10.14], [2.28, 4.57, 10.14], [-0.0, 4.57, 12.43], [-2.29, 2.28, 12.38], [-2.29, 2.29, 14.67], [-0.0, 6.86, 14.67], [2.29, 4.57, 14.67], [0.0, 4.57, 16.95], [-2.29, 2.29, 16.95], [-2.29, 2.29, 19.24], [-0.0, 6.86, 19.24], [2.29, 4.57, 19.24], [0.0, 4.57, 21.53], [-2.29, 2.29, 21.53], [-2.29, 2.29, 23.81], [-0.0, 6.86, 23.81], [2.29, 4.57, 23.81], [-0.02, 4.55, 26.14], [-2.35, 2.22, 26.1], [-2.3, 2.26, 28.38], [-0.08, 6.87, 28.29], [2.31, 4.49, 28.29], [-7.31, 5.46, 52.63], [-2.11, 7.9, 51.08], [-5.14, 4.88, 49.52], [-7.27, 5.49, 46.53], [-6.64, 3.37, 44.97], [-5.11, 4.9, 43.4], [-7.27, 5.49, 40.32], [-6.64, 3.37, 38.76], [-5.11, 4.9, 37.2], [-7.21, 5.55, 34.21], [-6.6, 3.43, 32.63], [-5.06, 4.96, 31.07], [-0.91, 3.63, 52.63], [-0.28, 1.5, 51.08], [1.26, 3.05, 49.52], [-0.87, 3.66, 46.53], [-0.24, 1.54, 44.97], [1.29, 3.07, 43.4], [-0.87, 3.66, 40.32], [-0.24, 1.54, 38.76], [1.29, 3.07, 37.2], [-0.83, 3.7, 34.17], [-0.16, 1.54, 32.64], [1.35, 3.11, 31.08], [2.75, 4.54, 52.63], [-5.77, 6.99, 51.08], [-4.23, 8.53, 49.52], [2.79, 4.58, 46.53], [-5.73, 7.03, 44.97], [-4.2, 8.56, 43.4], [2.79, 4.58, 40.32], [-5.73, 7.03, 38.76], [-4.2, 8.56, 37.2], [2.82, 4.63, 34.18], [-5.66, 7.07, 32.63], [-4.14, 8.62, 31.07], [-3.65, 6.37, 52.63], [-3.03, 4.25, 51.08], [-1.49, 5.79, 49.52], [-3.61, 6.41, 46.53], [-2.99, 4.28, 44.97], [-1.45, 5.81, 43.4], [-3.61, 6.41, 40.32], [-2.99, 4.28, 38.76], [-1.45, 5.81, 37.2], [-3.56, 6.47, 34.21], [-2.98, 4.36, 32.64], [-1.42, 5.88, 31.08], [-4.56, 2.71, 52.63], [0.63, 5.16, 51.08], [-2.4, 2.13, 49.52], [-4.52, 2.75, 46.53], [0.67, 5.2, 44.97], [-2.37, 2.16, 43.4], [-4.52, 2.75, 40.32], [0.67, 5.2, 38.76], [-2.37, 2.16, 37.2], [-4.48, 2.79, 34.18], [0.7, 5.22, 32.63], [-2.32, 2.21, 31.09]], "relaxed_positions_A": [[-4.58, 4.57, 8.06], [-2.29, 6.86, 7.85], [-2.29, 6.86, 10.09], [-4.58, 6.85, 10.14], [-2.29, 4.57, 10.14], [-4.58, 4.57, 12.43], [-2.29, 6.86, 12.38], [-2.29, 6.86, 14.67], [-4.57, 6.86, 14.67], [-2.29, 4.57, 14.67], [-4.57, 4.57, 16.95], [-2.29, 6.86, 16.95], [-2.29, 6.86, 19.24], [-4.57, 6.86, 19.24], [-2.29, 4.57, 19.24], [-4.57, 4.57, 21.53], [-2.29, 6.86, 21.53], [-2.29, 6.86, 23.81], [-4.57, 6.86, 23.81], [-2.29, 4.57, 23.81], [-4.58, 4.59, 26.09], [-2.29, 6.91, 26.08], [-2.28, 6.86, 28.37], [-4.47, 6.89, 28.36], [-2.33, 4.54, 28.22], [4.57, 4.57, 8.06], [2.28, 2.29, 7.85], [2.28, 2.29, 10.09], [-0.0, 2.27, 10.14], [-6.87, 4.57, 10.14], [4.57, 4.57, 12.43], [-6.86, 6.86, 12.38], [2.29, 2.29, 14.67], [0.0, 2.29, 14.67], [-6.86, 4.57, 14.67], [0.0, 0.0, 16.95], [2.29, 2.29, 16.95], [2.29, 2.29, 19.24], [0.0, 2.29, 19.24], [-6.86, 4.57, 19.24], [0.0, 0.0, 21.53], [2.29, 2.29, 21.53], [2.29, 2.29, 23.81], [0.0, 2.29, 23.81], [-6.86, 4.57, 23.81], [-9.13, 4.57, 26.09], [-6.81, 6.85, 26.09], [2.29, 2.29, 28.37], [-0.03, 2.24, 28.22], [-6.82, 4.67, 28.36], [-0.01, 4.57, 8.06], [-2.29, 2.29, 7.85], [-2.29, 2.29, 10.09], [-0.0, 6.85, 10.14], [2.28, 4.57, 10.14], [-0.0, 4.57, 12.43], [-2.29, 2.28, 12.38], [-2.29, 2.29, 14.67], [0.0, 6.86, 14.67], [2.29, 4.57, 14.67], [0.0, 4.57, 16.95], [-2.29, 2.29, 16.95], [-2.29, 2.29, 19.24], [0.0, 6.86, 19.24], [2.29, 4.57, 19.24], [0.0, 4.57, 21.53], [-2.29, 2.29, 21.53], [-2.29, 2.29, 23.81], [0.0, 6.86, 23.81], [2.29, 4.57, 23.81], [-0.02, 4.56, 26.09], [-2.35, 2.23, 26.1], [-2.3, 2.27, 28.34], [-0.07, 6.88, 28.3], [2.31, 4.51, 28.3], [-7.31, 5.46, 52.64], [-2.12, 7.9, 51.09], [-5.15, 4.88, 49.53], [-7.27, 5.49, 46.54], [-6.65, 3.37, 44.98], [-5.12, 4.9, 43.41], [-7.27, 5.49, 40.33], [-6.65, 3.37, 38.77], [-5.12, 4.9, 37.21], [-7.21, 5.54, 34.17], [-6.6, 3.44, 32.58], [-5.05, 4.96, 31.02], [-0.91, 3.63, 52.64], [-0.29, 1.5, 51.09], [1.25, 3.05, 49.53], [-0.87, 3.66, 46.54], [-0.25, 1.54, 44.98], [1.29, 3.07, 43.41], [-0.87, 3.66, 40.33], [-0.25, 1.54, 38.77], [1.29, 3.07, 37.21], [-0.83, 3.7, 34.15], [-0.17, 1.56, 32.61], [1.35, 3.13, 31.05], [2.75, 4.54, 52.64], [-5.78, 6.99, 51.09], [-4.24, 8.53, 49.53], [2.79, 4.58, 46.54], [-5.74, 7.03, 44.98], [-4.2, 8.56, 43.41], [2.79, 4.58, 40.33], [-5.74, 7.03, 38.77], [-4.2, 8.56, 37.21], [2.84, 4.62, 34.16], [-5.66, 7.07, 32.58], [-4.14, 8.63, 31.02], [-3.66, 6.37, 52.64], [-3.03, 4.25, 51.09], [-1.49, 5.79, 49.53], [-3.61, 6.41, 46.54], [-2.99, 4.28, 44.98], [-1.46, 5.81, 43.41], [-3.61, 6.41, 40.33], [-2.99, 4.28, 38.77], [-1.46, 5.81, 37.21], [-3.56, 6.47, 34.17], [-2.97, 4.36, 32.61], [-1.4, 5.87, 31.05], [-4.57, 2.71, 52.64], [0.62, 5.16, 51.09], [-2.41, 2.13, 49.53], [-4.53, 2.75, 46.54], [0.67, 5.2, 44.98], [-2.37, 2.16, 43.41], [-4.53, 2.75, 40.33], [0.67, 5.2, 38.77], [-2.37, 2.16, 37.21], [-4.48, 2.8, 34.16], [0.7, 5.24, 32.63], [-2.32, 2.21, 31.07]], "largest_force_eV_per_A": 0.027}, "run_times": ["structure search with the learned potential PET-MAD and D3 (135 atoms): 371 s on 16 vCPUs (Intel Xeon).", "r²SCAN+rVV10 potentials and edges of a bulk crystal in our DFT code, 2 runs (3 to 5 atoms): 5 to 6 s each on 16 vCPUs (AMD EPYC).", "HSE06 band edges of a bulk crystal in our DFT code, 2 runs (3 to 5 atoms): 5 to 7 s each on 16 vCPUs (AMD EPYC).", "r²SCAN+rVV10 relaxation of a slab in our DFT code, 5 runs (60 to 135 atoms): 61 to 775 s each on 16 vCPUs (AMD EPYC, Intel Xeon).", "r²SCAN+rVV10 single point of a slab in our DFT code, 5 runs (60 to 135 atoms): 43 to 254 s each on 16 vCPUs (AMD EPYC, Intel Xeon)."]}